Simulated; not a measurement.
{"reaction": "SiBr3OCH3 + CH3OH → SiBr2(OCH3)2 + HBr", "what": "Protolysis in the gas: the CH3O of CH3OH takes the place of Br on Si, and that leaves with its H.", "about": "One reaction of two uncharged molecules in the gas. The first is a precursor for atomic layer or chemical vapour deposition, a fragment of one or the product of its earlier exchanges, and the other a co-reactant, etchant, by-product or radical that it may meet. Such reactions run where doses overlap, and are only analogues of those on a surface. The reaction was listed by rule, so the same pair may react faster in another way, and its molecules may never have been made. Each is taken as a monomer, though some, such as BH3 and many of Al's, dimerise. Formulas show which atoms are joined, and no multiple bonds.", "method": {"program": "PySCF 2.15.1, in Gaussian basis sets with density fitting. Elements beyond Kr have scalar-relativistic core potentials, and lighter ones no relativity.", "search": "The learned potential OrbMol-v2 searched each molecule's shapes, conformers and spins. It sought the path from random guesses with the bonds half made, and by drawing the free molecules together, and followed each saddle down on both sides. Isomers of one complex are taken to interconvert freely.", "structures": "The lowest few forms of each molecule and the lowest path's saddles were relaxed in ωB97X-D3(BJ), in def2-TZVP with def2-SVP on C and H. So were that path's intermediates, and the reactants' complex and the deepest one where the potential binds them by over 34 kJ/mol, in one whole spin. That functional also gave the harmonic vibrations (by finite differences), the dipoles, the Mayer bond orders and the Hirshfeld charges, whose free atoms are spherical, spin-restricted Hartree–Fock ones.", "energies": "Single points on those structures in def2-TZVPD, with no counterpoise correction. ωB97M-V is the main method, and each molecule has the spin that is lowest in it. Open shells are unrestricted, and so is a singlet saddle, pair's complex or molecule with a partly filled d shell, where ωB97X-D3(BJ) finds that lower. Those states were tested for stability only in that functional, from which the others start. The d⁰ molecules of Cr, Ru and Os were tested too, unless a doubt says otherwise, but are taken as open shells only where all four functionals prefer that by 8 kJ/mol or more, since exact exchange favours it. Other singlet molecules are restricted and untested. r²SCAN has no exact exchange, and usually puts barriers too low. Spin–orbit coupling is left out, but for the levels of free O, OH and halogen atoms, which are from separate first-order PBE0 runs in our DFT code.", "CCSD(T)": "On restricted Hartree–Fock orbitals with a frozen core, in def2-TZVPP, plus MP2's change on going to def2-QZVPP. It isn't extrapolated to a complete basis. Transition metals' outer s and p shells, and the d shells of Ga to Br and In to I, are correlated in these valence bases with no counterpoise correction, which overbinds their saddles and complexes (by up to 26 kJ/mol, or 39%, in a few tests in MP2).", "thermal_terms": "Ideal gases at 1 bar, of rigid rotors with unscaled harmonic vibrations, each in one conformer. The entropy of modes under about 100 cm⁻¹ is damped by Grimme's formula. All the methods share these terms.", "rates": "Transition-state theory from the free reactants over each saddle, with Eckart's tunnelling. That is in series with their meeting, as hard spheres 5 Å across, and with the products' parting, by detailed balance with such a meeting (or for a single product, with its falling apart at kT/h). They're forward rates, in the limit of high pressure, with any complex in a steady state. An error of 10 kJ/mol changes one eightfold at 300 °C. The shared entropies' error can be tenfold too, and isn't in the spread."}, "known_errors": ["Against measurements on small molecules, ωB97M-V missed three of our five marks. Its reaction enthalpies are off by 7 kJ/mol on average (8%) in 27 cases with no transition metal, which passed, and by 20 (24%) in 14 with one, which missed. Its 16 rates of abstraction are off threefold on average, which passed. Its 12 other rates are off twentyfold, and their changes between like cases by 106%, which missed. The worst are its only two of transition metals: Ti(NMe2)4 with NH3 is ten million times too slow, for no known reason, and Fe(CO)4 with H2, which changes spin, 20,000 times too fast. Its 20 activation energies are off by 7 kJ/mol (42%), which missed. In that order CCSD(T), which lacks that Ti case, is off by 6%, 16%, elevenfold, eightfold and 21%. Four more cases have no calculated rate. Nearly all the rates are of silanes and germanes, and none is of Mo, W, Ru, Rh or Ir, nor of an exchange between centres, a silylation, an addition to an oxo or a transfer of O.", "In 47 random cases with a rate, most of them small, a separate search from other random starts gave one over ten times higher in 1 (2%), by 300,000 times, and over ten times lower in 2.", "DFT refines only the potential's lowest saddle for a stage, unless that fails. "], "molecules": {"SiBr3OCH3": {"spin": "singlet", "reacting_bonds": ["Si–Br 2.19 Å, order 1.21"], "charges_e": ["Si +0.34"], "dipole_D": 1.9, "symmetry_number": 1}, "CH3OH": {"spin": "singlet", "reacting_bonds": ["H–O 0.96 Å, order 0.98"], "dipole_D": 1.78, "symmetry_number": 1}, "SiBr2(OCH3)2": {"spin": "singlet", "reacting_bonds": ["Si–O 1.61 Å, order 1.31"], "charges_e": ["Si +0.43"], "dipole_D": 0.03, "symmetry_number": 2}, "HBr": {"spin": "singlet", "reacting_bonds": ["H–Br 1.42 Å, order 0.99"], "dipole_D": 0.95, "symmetry_number": 1}}, "reaction_enthalpy_at_298_K_kJ_mol": {"ωB97M-V": -36.4, "PW6B95-D3(BJ)": -32.2, "PBE0-D3(BJ)": -27.6, "r²SCAN-D4": -36.0, "CCSD(T)": -37.4, "range": "9.8 kJ/mol, 29% of their mean size", "signs": "agree"}, "of_which_zero_point_kJ_mol": -8.8, "reaction_entropy_at_298_K_J_mol_K": -25.4, "ωB97M-V_reaction_free_energy_at_1_bar_kJ_mol": {"100 °C": -26.7, "200 °C": -23.9, "300 °C": -21.1, "400 °C": -18.4}, "paths": [{"whole_spin": "singlet", "tries": 168, "path": "The lowest found. A lower one may exist.", "stages": [{"saddle_between": "the reactants' complex and the products' complex, by descents on the potential, whose saddle is like this one", "imaginary_mode_cm-1": "103i", "enthalpy_over_the_free_reactants_at_298_K_kJ_mol": {"ωB97M-V": 47.1, "PW6B95-D3(BJ)": 49.0, "PBE0-D3(BJ)": 47.9, "r²SCAN-D4": 44.5, "CCSD(T)": 51.2, "range": "6.7 kJ/mol, 14% of their mean size", "signs": "agree"}, "of_which_zero_point_kJ_mol": 4.5, "entropy_at_298_K_J_mol_K": -180.8, "parting": ["Si–Br 2.71 Å, order 0.55", "H–O 1.03 Å, order 0.73"], "forming": ["Si–O 1.80 Å, order 0.80", "H–Br 1.96 Å, order 0.28"], "charge_on_the_first_reactants_atoms_e": -0.26, "structure_Å": "C 0.00 0.00 0.00; H -0.83 -0.10 0.71; H 0.62 -0.90 0.05; H -0.40 0.13 -1.02; O 0.78 1.16 0.28; Si 1.17 1.89 1.65; Br 1.69 3.89 0.75; Br -0.34 2.50 3.12; Br 1.25 -0.52 2.88; C 3.47 2.72 3.18; H 3.90 3.46 2.50; H 2.75 3.19 3.86; H 4.26 2.20 3.75; O 2.80 1.71 2.38; H 2.70 0.80 2.84"}]}], "rates": {"°C": [100, 200, 300, 400], "log10_rate_constant_cm3_per_molecule_and_s": {"ωB97M-V": [-22.5, -20.9, -19.9, -19.1], "PW6B95-D3(BJ)": [-22.7, -21.1, -20.1, -19.3], "PBE0-D3(BJ)": [-22.6, -21.0, -20.0, -19.2], "r²SCAN-D4": [-22.1, -20.7, -19.7, -18.9], "CCSD(T)": [-23.1, -21.4, -20.3, -19.5], "range": [1.0, 0.7, 0.6, 0.6]}, "ωB97M-V_log10_chance_per_collision": [-13.1, -11.6, -10.6, -9.9], "ωB97M-V_limited_at_300_°C_by": "a saddle", "ωB97M-V_tunnelling_factor_at_the_highest_saddle": [1.0, 1.0, 1.0, 1.0]}, "run_times": ["search over shapes, conformers and spins, with the learned potential OrbMol-v2, 4 runs (2 to 13 atoms): 12 to 33 s each on 4 vCPUs (AMD EPYC).", "ωB97X-D3(BJ) relaxations and vibrations, and single points in four functionals, in PySCF, 2 runs (9 to 13 atoms): 767 to 862 s each on 8 vCPUs (AMD EPYC).", "ωB97X-D3(BJ) relaxations and vibrations, and single points in four functionals, in PySCF, 2 runs (2 to 6 atoms): 10 to 31 s each on 4 vCPUs (AMD EPYC).", "search for a reaction's path, with the learned potential OrbMol-v2, 2 runs (15 atoms): 322 to 459 s each on 16 vCPUs (AMD EPYC).", "ωB97X-D3(BJ) saddle search and vibrations, and single points in four functionals, in PySCF (15 atoms): 1,008 s on 16 vCPUs (AMD EPYC).", "CCSD(T) in a triple-zeta basis, and MP2 in that and a quadruple-zeta one, in PySCF, 2 runs (13 to 15 atoms): 1,895 to 10,342 s each on 32 vCPUs (AMD EPYC, Intel Xeon).", "CCSD(T) in a triple-zeta basis, and MP2 in that and a quadruple-zeta one, in PySCF (9 atoms): 1,218 s on 16 vCPUs (Intel Xeon).", "CCSD(T) in a triple-zeta basis, and MP2 in that and a quadruple-zeta one, in PySCF, 2 runs (2 to 6 atoms): 6 to 21 s each on 4 vCPUs (AMD EPYC)."]}